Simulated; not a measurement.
{"formula": "V2P5", "space_group": "Pnma", "property": "Bader charges", "method": {"name": "r²SCAN, with Bader's analysis of the density", "program": "our DFT code", "known_error": "In our tests on over 100 crystals, our DFT code's and VASP's mean charges of an element differed by 0.01 e in the median, and by about 0.3 e at most, in perchlorates, where our DFT code's match a calculation with all the electrons."}, "notes": ["Sites are numbered by element in the order of the structure's list, and are given only where an element's atoms differ by 0.05 e or more.", "A Bader charge is not an oxidation state: in a salt it's usually smaller, and in an alloy it also counts how the atoms share the space.", "Our own script averages the atoms' charges, and gives any maximum of the density on a bond between two like atoms of a non-metal or metalloid to those atoms.", "Electrons between the atoms, as in an electride, count as an atom's unless the density has a maximum there."], "caution": "The crystal's structure or ground state is in some doubt; see the notes after the results.", "structure": {"cell": {"a": 15.947, "b": 3.221, "c": 7.604}, "sites": [["V", "4c", 0.0952, 0.25, 0.1638], ["V", "4c", 0.2727, 0.25, 0.1756], ["P", "4c", 0.0198, 0.25, 0.8839], ["P", "4c", 0.0419, 0.25, 0.4546], ["P", "4c", 0.1202, 0.25, 0.6848], ["P", "4c", 0.3111, 0.25, 0.8476], ["P", "4c", 0.3126, 0.25, 0.4991]], "relaxed_in": "r²SCAN", "starting_structure": "a guess, made by putting other elements into another crystal's structure, and relaxing or resizing it with learned potentials"}, "values": {"mean_charges_e": {"V": 1.21, "P": -0.49}, "charges_of_unlike_sites_e": {"P1": -0.43, "P2": -0.14, "P3": -0.31, "P4": -0.77, "P5": -0.78}, "mean_basin_volumes_Å3": {"V": 9.0, "P": 15.9}}, "ground_state": {"method": "r²SCAN", "program": "our DFT code", "energy_above_hull_meV_per_atom": 63, "magnetic_order": "antiferromagnetic", "kind_of_order_is_decided_in_this_method": false}, "notes_on_the_results": {"notes": ["The remaining notes are on the crystal's structure and ground state.", "The magnetic order is undecided, since the lowest states are too close to rank with confidence. DFT often gives a metal weak moments that the real one lacks, so this one's may not be real."]}, "run_times": {"this_property": ["Our DFT code, r²SCAN single point with Bader charges (28 atoms, 240 k-points, spin-polarised): 3.2 min on 16 vCPUs (AMD EPYC)."]}}